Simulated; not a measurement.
{"material": "P4₂/mnm RuO₂(110) on Fm-3m MgSe(100)", "family": "metals on semiconductors and insulators", "design": {"substrate": "MgSe", "film": "RuO2", "fit": 1}, "method": "One abrupt interface between two stoichiometric slabs in vacuum, at 0 K, with the film strained to the substrate. Indices are on the axes of each space group's standard setting. Each crystal was relaxed beforehand in r²SCAN+rVV10 in VASP. The learned potential PET-MAD ranked its faces and endings, and with D3 chose the arrangement, and but for magnetic metals and some other magnets set the film's thinning and inner displacements and each slab's far face, which DFT holds as they are. r²SCAN+rVV10 in our DFT code (PAW, 480 eV, dipole correction) relaxed up to 6 Å on each side of the interface, and the same atoms of each slab alone, for up to three pairs of endings. The values are those of the pair with the highest work of separation less the cost of its two cuts, which is the potential's less what the bare slabs gain in DFT. Band edges are those of the unstrained bulk crystals in HSE06, plus any spin–orbit shift from r²SCAN in VASP, lined up by the atoms' potentials in each slab's middle, and followed to the interface along any field there.", "check_against_measurements": {"summary": "The barriers were compared with published measurements on 249 pairs, whatever face was measured and with a pair's two barriers related by its measured gap, and were 0.45 eV off for electrons and 0.53 for holes (root mean square), with the largest misses on wide gaps. Their differences between two substrates under one metal beat predicting none, though for electrons only narrowly without the gaps of over 5 eV, but those between two metals on one substrate didn't: they were 0.44 eV off against 0.38, though 70% of those measured at 0.2 eV or more had the right sign. The works were compared with those of 62 pairs, mostly from liquid drops on ceramics or glass and then raised by 28% (the median by which the solid metals' calculated surface energies exceed their liquids' measured surface tensions), and were 0.76 J/m² too high on average, most of all on nitrides, SiC and diamond, and their differences were worse than predicting none (1.04 against 0.54 J/m²). The dipole is unchecked. Where two metals' barriers were calculated to differ by 0.65 eV or more, the measured difference was typically a third of that, so a ranking of metals is the calculation's, and may not hold in real contacts. The 25 electron barriers that were calculated at 0.6 eV or less, with 1.5 eV or more for holes, were 0.5 eV too low on average. About a fifth of the library was added after this comparison: most of its magnets, ordered alloys and semimetals, every crystal of over 24 atoms, and those with Pr, Nd or a noble gas. Eleven electron barriers with those metals, seven of them Cr's, were then 0.77 eV off, or 0.43 without Cr on BN, which was 2.2 eV too low. Three more were stopped unfinished.", "properties": {"electron barrier": {"bar": "missed, with an error in a change of substrate of 0.63 eV, against a bar of 0.40 and 1.31 for predicting no change", "least_change_taken_as_resolved": "0.65 eV"}, "hole barrier": {"bar": "missed, with an error in a change of substrate of 0.80 eV, against a bar of 0.40 and 1.71 for predicting no change", "least_change_taken_as_resolved": "0.8 eV"}}, "failed": {"a barrier's change between two metals on one substrate": "an error of 0.44 eV, against a bar of 0.40 and 0.38 for predicting no change", "work of separation": "an error in a change of 1.04 J/m², against a bar of 0.45 and 0.54 for predicting no change"}}, "known_limit": "Against measurements of liquid metals on crystals with a gap, this method's works of separation did worse than predicting no change. They are those of ideal, clean faces, and can be many times the measured ones, above all on diamond, SiC and nitrides. Our DFT code often warns that a k-mesh, which is shifted off Γ, lacks the crystal's symmetry. For 107 bulk crystals with that warning, the HSE06 gaps were within 0.1 eV of VASP's. Its effect on the slabs is untested.", "warnings": ["Nothing tests how far the two crystals would react in time, or whether this interface could be grown. Other faces, endings or oxygen contents can give very different values."], "caution": "Some of these results are doubtful; see the notes after them.", "substrate": {"formula": "MgSe", "space_group": "Fm-3m", "lattice_lengths_A": [5.451, 5.451, 5.451], "face": "(100)", "cells_in_the_ending": 1, "outer_planes_before_relaxing": "MgSe, MgSe at 2.7 Å", "on_the_relaxed_bare_face": "each element's outermost atom lies at a depth of 0.0 Å for Se and 0.2 Å for Mg", "hse06_gap_eV": 2.54, "r2scan_rvv10_gap_without_spin_orbit_coupling_eV": 2.47, "spin_orbit_coupling_included": true, "bare_ionisation_energy_eV": 5.5, "bare_electron_affinity_eV": 2.96}, "film": {"formula": "RuO2", "space_group": "P4_2/mnm", "lattice_lengths_A": [4.469, 4.469, 3.11], "face": "(110)", "cells_in_the_ending": 1, "outer_planes_before_relaxing": "O, Ru₂O₂ at 1.2 Å, O at 2.5 Å", "on_the_relaxed_bare_face": "each element's outermost atom lies at a depth of 0.0 Å for O and 1.1 Å for Ru", "note": "The lattice lengths are the unstrained crystal's, and the bare levels the strained film's.", "bare_work_function_eV": 5.54}, "fit": "4 cells of RuO₂(110) on 5 of MgSe(100), with [1-1-2] along [01-3], in 74.3 Å² and 166 atoms; the film is strained by −2.0% and −3.6% in the plane and +1.1% along its normal", "values": {"electron_barrier_eV": 1.53, "hole_barrier_eV": 1.01, "work_of_separation_J_per_m2": 1.0, "shortest_distance_across_A": 1.95, "interface_dipole_eV": 1.04}, "standard_errors": {}, "definitions": {"electron_barrier_eV": "The substrate's conduction edge less the Fermi level.", "hole_barrier_eV": "The Fermi level less the substrate's valence edge.", "work_of_separation_J_per_m2": "The energy to part the interface into two relaxed slabs, with the film still strained.", "shortest_distance_across_A": "The shortest distance between an atom of the substrate and one of the film.", "interface_dipole_eV": "How far joining raises the film's levels against the substrate's, from where a common vacuum level puts them."}, "search": ["the learned potential PET-MAD, with D3's dispersion, relaxed 32 placings, and has a work of separation of 0.95 J/m² for this one", "MgSe ends, before relaxing and in one cell of its face, in MgSe, MgSe at 2.7 Å", "RuO₂ ends, before relaxing and in one cell of its face, in O, Ru₂O₂ at 1.2 Å, O at 2.5 Å"], "other_endings": [], "bonding": "shortest distance across 1.95 Å (O–Mg, the film's atom first); contacts within 1.17 times their covalent radii and 0.7 Å of both atoms' shortest: O–Mg 9.4 per nm² at 1.95–2.19 Å, Ru–Se 2.7 per nm² at 2.61–2.67 Å, Ru–Mg 1.3 per nm² at 2.72 Å", "structure": {"cell_A": [[3.854, 7.709, 0.0], [-7.709, 3.854, 0.0], [0.0, 0.0, 44.8]], "symbols": "Mg Se Mg Se Mg Se Mg Se Mg Se Mg Se Mg Se Mg Se Mg Se Mg Se Mg Se Mg Se Mg Se Mg Se Mg Se Mg Se Mg Se Mg Se Mg Se Mg Se Mg Se Mg Se Mg Se Mg Se Mg Se Mg Se Mg Se Mg Se Mg Se Mg Se Mg Se Mg Se Mg Se Mg Se Mg Se O Ru Ru O O O O Ru Ru O O O O Ru Ru O O O O Ru Ru O O O O Ru Ru O O O O Ru Ru O O O O Ru Ru O O O O Ru Ru O O O O Ru Ru O O O O Ru Ru O O O O Ru Ru O O O O Ru Ru O O O O Ru Ru O O O O Ru Ru O O O O Ru Ru O O O O Ru Ru O O O", "substrate_atoms": 70, "positions_from_the_learned_potential_A": [[-3.85, 7.71, 7.23], [-1.92, 5.77, 7.01], [-1.93, 5.78, 9.75], [-3.86, 7.71, 9.86], [-3.85, 7.71, 12.54], [-1.93, 5.78, 12.54], [-1.93, 5.78, 15.27], [-3.85, 7.71, 15.27], [-3.85, 7.71, 18.0], [-1.93, 5.78, 18.0], [-1.87, 5.84, 20.61], [-3.9, 7.8, 20.83], [-4.05, 4.09, 23.26], [-2.01, 5.59, 23.11], [-3.85, 11.56, 7.23], [-1.92, 9.63, 7.01], [-1.93, 9.64, 9.75], [3.85, 7.71, 9.86], [-3.85, 11.56, 12.54], [-1.93, 9.64, 12.54], [-1.93, 9.64, 15.27], [-3.85, 11.56, 15.27], [-3.85, 11.56, 18.0], [-1.93, 9.64, 18.0], [-1.86, 9.56, 20.65], [3.78, 7.72, 21.08], [-3.71, 7.62, 23.92], [-1.81, 9.59, 23.26], [0.01, 3.85, 7.23], [-5.78, 5.77, 7.01], [-5.78, 5.78, 9.75], [-0.0, 3.85, 9.86], [0.0, 3.85, 12.54], [-5.78, 5.78, 12.54], [-5.78, 5.78, 15.27], [0.0, 3.85, 15.27], [0.0, 3.85, 18.0], [-5.78, 5.78, 18.0], [-5.83, 5.88, 20.89], [-0.02, 3.82, 20.71], [-3.65, 11.44, 23.84], [-5.81, 5.9, 23.66], [0.01, 7.71, 7.23], [1.93, 5.77, 7.01], [1.93, 5.78, 9.75], [-0.0, 7.71, 9.86], [0.0, 7.71, 12.54], [1.93, 5.78, 12.54], [1.93, 5.78, 15.27], [0.0, 7.71, 15.27], [0.0, 7.71, 18.0], [1.93, 5.78, 18.0], [1.87, 5.78, 20.68], [0.07, 7.7, 20.67], [-0.21, 3.99, 24.4], [1.72, 5.88, 24.26], [-3.85, 3.85, 7.23], [-1.92, 1.92, 7.01], [-1.93, 1.93, 9.75], [-3.86, 3.85, 9.86], [-3.85, 3.85, 12.54], [-1.93, 1.93, 12.54], [-1.93, 1.93, 15.27], [-3.85, 3.85, 15.27], [-3.85, 3.85, 18.0], [-1.93, 1.93, 18.0], [-1.92, 1.91, 20.59], [-3.87, 3.83, 20.66], [-0.75, 7.09, 24.71], [-3.36, 1.76, 24.38], [0.37, 9.01, 37.79], [-0.6, 2.26, 36.45], [0.84, 7.56, 36.65], [2.62, 8.15, 36.59], [-6.72, 5.04, 36.61], [0.36, 9.0, 35.34], [-0.59, 2.26, 34.57], [0.36, 9.01, 33.39], [-0.12, 0.82, 33.34], [-6.05, 5.26, 33.36], [1.96, 7.93, 33.37], [-0.6, 2.26, 32.1], [0.37, 9.01, 31.42], [-0.59, 2.26, 30.19], [0.85, 7.56, 30.13], [2.63, 8.15, 30.16], [-6.7, 5.04, 30.19], [0.37, 8.99, 28.87], [-0.58, 2.24, 28.29], [0.38, 9.08, 26.88], [-0.14, 0.89, 26.92], [-6.04, 5.29, 26.99], [1.97, 7.96, 26.85], [-0.63, 2.38, 25.55], [1.33, 6.12, 37.79], [-3.49, 10.93, 36.45], [1.8, 4.67, 36.65], [-4.12, 9.12, 36.59], [-1.9, 9.86, 36.61], [1.32, 6.11, 35.34], [-3.48, 10.94, 34.57], [1.33, 6.12, 33.39], [-3.01, 9.49, 33.34], [-1.23, 10.08, 33.36], [-4.78, 8.9, 33.37], [-3.49, 10.93, 32.1], [1.33, 6.12, 31.42], [-3.48, 10.94, 30.13], [1.81, 4.7, 30.16], [-4.12, 9.13, 30.13], [-1.89, 9.86, 30.15], [1.31, 6.13, 28.86], [-3.48, 10.97, 28.16], [1.39, 6.11, 26.87], [-2.99, 9.51, 26.92], [-1.24, 10.12, 26.92], [-4.73, 8.87, 26.98], [-3.46, 11.03, 25.7], [-5.41, 7.08, 37.79], [-2.53, 8.04, 36.45], [-4.94, 5.63, 36.65], [-3.16, 6.23, 36.59], [-0.94, 6.96, 36.61], [-5.42, 7.08, 35.34], [-2.52, 8.04, 34.57], [-5.42, 7.08, 33.39], [-2.04, 6.6, 33.34], [-0.27, 7.19, 33.36], [-3.82, 6.01, 33.37], [-2.52, 8.04, 32.1], [-5.41, 7.08, 31.42], [-2.52, 8.05, 30.14], [-4.93, 5.64, 30.2], [-3.15, 6.23, 30.16], [-0.93, 6.97, 30.17], [-5.41, 7.09, 28.97], [-2.5, 8.05, 28.19], [-5.38, 7.07, 27.1], [-2.03, 6.56, 27.02], [-0.25, 7.22, 26.73], [-3.79, 5.98, 27.04], [-2.57, 7.89, 25.57], [-4.45, 4.19, 37.79], [-1.57, 5.15, 36.45], [-3.98, 2.74, 36.65], [-2.19, 3.33, 36.59], [0.02, 4.07, 36.61], [-4.46, 4.19, 35.34], [-1.56, 5.15, 34.57], [-4.45, 4.19, 33.39], [-1.08, 3.71, 33.34], [0.7, 4.3, 33.36], [-2.86, 3.12, 33.37], [-1.56, 5.15, 32.1], [-4.45, 4.19, 31.42], [-1.55, 5.15, 30.18], [-3.96, 2.72, 30.17], [-2.19, 3.33, 30.18], [0.04, 4.08, 30.19], [-4.46, 4.18, 28.98], [-1.49, 5.16, 28.26], [-4.47, 4.2, 27.12], [-1.04, 3.67, 27.04], [0.75, 4.27, 26.95], [-2.85, 3.18, 27.05], [-1.35, 5.14, 25.77]], "relaxed_positions_A": [[-3.85, 7.71, 7.23], [-1.92, 5.77, 7.01], [-1.93, 5.78, 9.75], [-3.86, 7.71, 9.86], [-3.85, 7.71, 12.54], [-1.93, 5.78, 12.54], [-1.93, 5.78, 15.27], [-3.85, 7.71, 15.27], [-3.85, 7.71, 18.0], [-1.93, 5.78, 18.0], [-1.84, 5.85, 20.64], [-3.88, 7.82, 20.85], [-3.98, 4.19, 23.26], [-1.92, 5.64, 23.16], [-3.85, 11.56, 7.23], [-1.92, 9.63, 7.01], [-1.93, 9.64, 9.75], [3.85, 7.71, 9.86], [-3.85, 11.56, 12.54], [-1.93, 9.64, 12.54], [-1.93, 9.64, 15.27], [-3.85, 11.56, 15.27], [-3.85, 11.56, 18.0], [-1.93, 9.64, 18.0], [-1.83, 9.58, 20.66], [3.81, 7.75, 21.1], [-3.7, 7.69, 23.91], [-1.76, 9.68, 23.29], [0.01, 3.85, 7.23], [-5.78, 5.77, 7.01], [-5.78, 5.78, 9.75], [-0.0, 3.85, 9.86], [0.0, 3.85, 12.54], [-5.78, 5.78, 12.54], [-5.78, 5.78, 15.27], [0.0, 3.85, 15.27], [0.0, 3.85, 18.0], [-5.78, 5.78, 18.0], [-5.81, 5.89, 20.88], [-0.0, 3.83, 20.7], [-3.69, 11.52, 23.86], [-5.76, 5.97, 23.72], [0.01, 7.71, 7.23], [1.93, 5.77, 7.01], [1.93, 5.78, 9.75], [-0.0, 7.71, 9.86], [0.0, 7.71, 12.54], [1.93, 5.78, 12.54], [1.93, 5.78, 15.27], [0.0, 7.71, 15.27], [0.0, 7.71, 18.0], [1.93, 5.78, 18.0], [1.88, 5.79, 20.71], [0.09, 7.73, 20.67], [-0.03, 4.03, 24.52], [1.79, 5.98, 24.21], [-3.85, 3.85, 7.23], [-1.92, 1.92, 7.01], [-1.93, 1.93, 9.75], [-3.86, 3.85, 9.86], [-3.85, 3.85, 12.54], [-1.93, 1.93, 12.54], [-1.93, 1.93, 15.27], [-3.85, 3.85, 15.27], [-3.85, 3.85, 18.0], [-1.93, 1.93, 18.0], [-1.91, 1.94, 20.61], [-3.86, 3.88, 20.68], [-0.74, 7.31, 24.65], [-3.28, 1.89, 24.38], [0.33, 8.95, 37.78], [-0.64, 2.2, 36.44], [0.8, 7.5, 36.64], [2.58, 8.09, 36.58], [-6.76, 4.98, 36.6], [0.32, 8.94, 35.33], [-0.63, 2.2, 34.57], [0.32, 8.95, 33.38], [-0.16, 0.76, 33.33], [-6.09, 5.2, 33.36], [1.92, 7.87, 33.36], [-0.64, 2.2, 32.09], [0.33, 8.95, 31.42], [-0.63, 2.2, 30.21], [0.8, 7.49, 30.13], [2.57, 8.09, 30.14], [-6.74, 4.98, 30.21], [0.3, 8.91, 28.88], [-0.55, 2.22, 28.33], [0.38, 9.02, 26.92], [-0.18, 0.91, 26.89], [-6.04, 5.25, 26.91], [1.94, 7.9, 26.91], [-0.75, 2.27, 25.42], [1.29, 6.06, 37.78], [-3.53, 10.87, 36.44], [1.76, 4.61, 36.64], [-4.16, 9.06, 36.58], [-1.94, 9.79, 36.6], [1.28, 6.05, 35.33], [-3.52, 10.88, 34.57], [1.29, 6.06, 33.38], [-3.05, 9.43, 33.33], [-1.27, 10.02, 33.36], [-4.82, 8.84, 33.36], [-3.53, 10.87, 32.09], [1.29, 6.06, 31.42], [-3.53, 10.88, 30.12], [1.77, 4.63, 30.15], [-4.17, 9.07, 30.09], [-1.93, 9.81, 30.14], [1.23, 6.04, 28.84], [-3.49, 10.96, 28.15], [1.38, 6.07, 26.85], [-3.01, 9.49, 26.91], [-1.25, 10.07, 26.9], [-4.74, 8.85, 27.0], [-3.5, 11.03, 25.73], [-5.46, 7.02, 37.78], [-2.57, 7.98, 36.44], [-4.98, 5.57, 36.64], [-3.2, 6.16, 36.58], [-0.98, 6.9, 36.6], [-5.46, 7.02, 35.33], [-2.56, 7.98, 34.57], [-5.46, 7.02, 33.38], [-2.08, 6.54, 33.33], [-0.31, 7.13, 33.36], [-3.86, 5.95, 33.36], [-2.57, 7.98, 32.09], [-5.45, 7.02, 31.42], [-2.56, 7.99, 30.12], [-4.98, 5.58, 30.19], [-3.19, 6.17, 30.1], [-0.97, 6.91, 30.15], [-5.48, 7.03, 28.93], [-2.49, 8.02, 28.16], [-5.39, 7.04, 27.07], [-2.03, 6.49, 26.98], [-0.27, 7.16, 26.63], [-3.81, 5.96, 27.11], [-2.59, 7.88, 25.59], [-4.49, 4.13, 37.78], [-1.61, 5.09, 36.44], [-4.02, 2.68, 36.64], [-2.23, 3.27, 36.58], [-0.02, 4.01, 36.6], [-4.5, 4.13, 35.33], [-1.6, 5.09, 34.57], [-4.49, 4.13, 33.38], [-1.12, 3.65, 33.33], [0.66, 4.24, 33.36], [-2.9, 3.06, 33.36], [-1.6, 5.09, 32.09], [-4.49, 4.13, 31.42], [-1.59, 5.08, 30.15], [-4.01, 2.66, 30.17], [-2.24, 3.26, 30.15], [0.01, 4.02, 30.21], [-4.51, 4.12, 28.98], [-1.46, 5.08, 28.22], [-4.46, 4.16, 27.12], [-1.06, 3.52, 26.99], [0.75, 4.19, 26.56], [-2.87, 3.1, 27.14], [-1.5, 4.97, 25.83]], "largest_force_eV_per_A": 0.079}, "notes_on_the_results": {"warnings": ["The joined cell has rearranged, moving an atom of Se in MgSe by 1.6 Å, and another search could end elsewhere.", "The crystals have begun to react or mix, and the values include that. These atoms have lost at least half of their shortest bonds to their own crystal, and are bonded to the other: 1 Se of MgSe (from Mg to Ru)."]}, "run_times": ["structure search with the learned potential PET-MAD and D3 (166 atoms): 258 s on 16 vCPUs (Intel Xeon).", "r²SCAN+rVV10 potentials and edges of a bulk crystal in our DFT code (2 atoms): 5 s on 16 vCPUs (AMD EPYC).", "HSE06 band edges of a bulk crystal in our DFT code (2 atoms): 6 s on 16 vCPUs (AMD EPYC).", "r²SCAN+rVV10 relaxation of a slab in our DFT code, 3 runs (70 to 166 atoms): 55 to 369 s each on 16 vCPUs (AMD EPYC).", "r²SCAN+rVV10 single point of a slab in our DFT code, 3 runs (70 to 166 atoms): 62 to 418 s each on 16 vCPUs (AMD EPYC)."]}